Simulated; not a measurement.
{"formula": "LaPdAu", "space_group": "P-62m", "property": "orbital make-up of the electronic states", "method": {"name": "r²SCAN, with Löwdin's projections of the states", "program": "our DFT code", "known_error": "In our tests on 61 crystals, our DFT code and VASP agreed within 0.05 eV on a centre and 1 point on a share nine times in ten, but another choice of orbitals often changes a share by 10 to 60% of itself, and typically moves a centre by 0.1 eV, or by 0.3 for an early metal's d and 0.7 for a metal's p."}, "notes": ["Our DFT code projects the states on free atoms' orbitals, made orthogonal by Löwdin's method, and our own script averages over energy, so counts and shares are approximate.", "A shell's centre is the mean energy of the middle 80% of its filled states, over all its element's atoms, and its marks are the means around their 10% and 90% points. Its count includes its share of the bonds, so a formally empty shell has one too.", "Energies are from the Fermi level, and states are counted down to −12 eV, or −17 for La 5d. A shell may have gaps between its marks, so its centre is a mean and needn't be a level. Weight in a distant band can pull a mark far out, and the centre too.", "Densities of states are of both spins, and are converged to about 5%, except beside narrow peaks and in dips. Those at the Fermi level are averaged over about 0.1 eV, so beside a steep edge they take in its tail.", "The rest of the states lies in shells that aren't named, such as most elements' outer s, or in no orbital, as between the atoms. Most metals' empty p shells aren't projected on, so their neighbours' counts and shares take in part of that weight.", "The d shell of La is wide enough to take in part of the neighbours' states, so its weight in the filled states and at the Fermi level can be too high.", "The f shell of La is empty in the free atom, so its count is mixed in from other states, and its weight in the filled states and at the Fermi level depends much on the projection.", "These states are calculated without spin–orbit coupling, which would split Au 5d."], "caution": "The crystal's structure or ground state is in some doubt; see the notes after the results.", "values": {"filled_shells": {"La 5d": {"electrons_per_atom": 2.1, "centre_eV": -2.78, "lower_mark_eV": -5.3, "upper_mark_eV": -0.4}, "La 4f": {"electrons_per_atom": 0.2, "centre_eV": -2.61, "lower_mark_eV": -5.0, "upper_mark_eV": -0.4}, "Pd 4d": {"electrons_per_atom": 9.3, "centre_eV": -3.04, "lower_mark_eV": -4.9, "upper_mark_eV": -2.0}, "Au 5d": {"electrons_per_atom": 9.6, "centre_eV": -4.67, "lower_mark_eV": -5.3, "upper_mark_eV": -2.9}}, "states_at_the_fermi_level_per_eV_per_atom": 0.46, "mean_states_per_eV_per_atom_in_ranges_from_the_fermi_level": {"−1.5 to 0 eV": 0.39, "−0.3 to 0 eV": 0.38, "0 to 0.3 eV": 0.51, "0 to 1.5 eV": 0.7}, "shares_at_the_fermi_level_percent": {"La 5d": 54, "Pd 4d": 7, "La 4f": 5, "Au 5d": 4, "the rest": 29}, "states_at_the_fermi_level_per_eV_per_atom_of_its_element": {"La 5d": 0.74, "La 4f": 0.076, "Pd 4d": 0.1, "Au 5d": 0.056}}, "structure": {"cell": {"a": 7.786, "c": 3.862}, "sites": [["La", "3f", 0.3808, 0, 0], ["Pd", "1a", 0, 0, 0], ["Pd", "2d", "1/3", "2/3", 0.5], ["Au", "3g", 0.7265, 0, 0.5]], "relaxed_in": "r²SCAN", "starting_structure": "a guess, made by putting other elements into another crystal's structure, and relaxing or resizing it with learned potentials"}, "ground_state": {"method": "r²SCAN", "program": "our DFT code", "energy_above_hull_meV_per_atom": 0, "magnetic_order": "none"}, "notes_on_the_results": {"notes": ["Within 1.5 eV of the Fermi level the density of states, per eV and atom and averaged over about 0.1 eV, is highest (0.98) at the upper end of that range. Within 1.5 eV of the Fermi level it is lowest (0.31) at −0.55 eV.", "The remaining notes are on the crystal's structure and ground state.", "Learned potentials relaxed some other structures of this formula and put them higher, and DFT didn't calculate them, so one may still be lower."]}, "run_times": {"this_property": ["Our DFT code, r²SCAN single point with density of states (9 atoms, 324 k-points, 1,700-point k-mesh for the density of states): 36 s on 16 vCPUs (AMD EPYC)."]}}